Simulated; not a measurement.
{"formula": "BaIrAl", "space_group": "Pnma", "property": "orbital make-up of the electronic states", "method": {"name": "r²SCAN, with Löwdin's projections of the states", "program": "our DFT code", "known_error": "In our tests on 61 crystals, our DFT code and VASP agreed within 0.05 eV on a centre and 1 point on a share nine times in ten, but another choice of orbitals often changes a share by 10 to 60% of itself, and typically moves a centre by 0.1 eV, or by 0.3 for an early metal's d and 0.7 for a metal's p."}, "notes": ["Our DFT code projects the states on free atoms' orbitals, made orthogonal by Löwdin's method, and our own script averages over energy, so counts and shares are approximate.", "A shell's centre is the mean energy of the middle 80% of its filled states, over all its element's atoms, and its marks are the means around their 10% and 90% points. Its count includes its share of the bonds, so a formally empty shell has one too.", "Energies are from the Fermi level, and states are counted down to −12 eV, or −17 for Ba 5p and Al 3p. A shell may have gaps between its marks, so its centre is a mean and needn't be a level. Weight in a distant band can pull a mark far out, and the centre too.", "Densities of states are of both spins, and are converged to about 5%, except beside narrow peaks and in dips. Those at the Fermi level are averaged over about 0.1 eV, so beside a steep edge they take in its tail.", "The rest of the states lies in shells that aren't named, such as most elements' outer s, or in no orbital, as between the atoms. Most metals' empty p shells aren't projected on, so their neighbours' counts and shares take in part of that weight.", "The empty d shell of Ba is projected on for the shares, and not for the counts.", "The d shell of Ba is wide enough to take in part of the neighbours' states, so its weight at the Fermi level can be too high.", "These states are calculated without spin–orbit coupling, which would split Ba 5p and Ir 5d."], "caution": "The crystal's structure or ground state is in some doubt; see the notes after the results.", "values": {"filled_shells": {"Ba 5p": {"electrons_per_atom": 5.9, "centre_eV": -13.54, "lower_mark_eV": -13.8, "upper_mark_eV": -13.1}, "Ir 5d": {"electrons_per_atom": 8.5, "centre_eV": -2.27, "lower_mark_eV": -3.7, "upper_mark_eV": -1.4}, "Al 3p": {"electrons_per_atom": 2.1, "centre_eV": -3.36, "lower_mark_eV": -7.5, "upper_mark_eV": -0.8}}, "states_at_the_fermi_level_per_eV_per_atom": 0.48, "mean_states_per_eV_per_atom_in_ranges_from_the_fermi_level": {"−1.5 to 0 eV": 0.44, "−0.3 to 0 eV": 0.37, "0 to 0.3 eV": 0.54, "0 to 1.5 eV": 0.63}, "shares_at_the_fermi_level_percent": {"Ba 5d": 33, "Al 3p": 24, "Ir 5d": 21, "the rest": 22}, "states_at_the_fermi_level_per_eV_per_atom_of_its_element": {"Ba 5d": 0.48, "Ir 5d": 0.31, "Al 3p": 0.34}}, "structure": {"cell": {"a": 7.618, "b": 4.195, "c": 9.731}, "sites": [["Ba", "4c", 0.0309, 0.25, 0.1812], ["Ir", "4c", 0.3018, 0.25, 0.9172], ["Al", "4c", 0.1157, 0.25, 0.5297]], "relaxed_in": "r²SCAN", "starting_structure": "a guess, made by putting other elements into a known structure and scaling its cell"}, "ground_state": {"method": "r²SCAN", "program": "our DFT code", "energy_above_hull_meV_per_atom": 200, "magnetic_order": "none"}, "notes_on_the_results": {"notes": ["Within 1.5 eV of the Fermi level the density of states, per eV and atom and averaged over about 0.1 eV, is highest (0.80) at +1.15 eV. Within 1.5 eV of the Fermi level it is lowest (0.12) at the lower end of that range.", "The remaining notes are on the crystal's structure and ground state.", "The crystal's relaxation moved far from the starting structure."]}, "run_times": {"this_property": ["Our DFT code, r²SCAN single point with density of states, 2 runs (12 atoms, 180 k-points, 1,008-point k-mesh for the density of states): 26 to 29 s each on 16 vCPUs (AMD EPYC).", "Of these, the runs added for the analysis of the shells (methods run: r²SCAN) used 7.7 vCPU-minutes.", "Of these, the runs added for the analysis of the Fermi level (methods run: r²SCAN) used 6.9 vCPU-minutes.", "A calculation may also rest on runs that weren't added for it."]}}